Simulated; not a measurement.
{"subject": "Diffusion of Ru along the coincidence interface of Ir(111) with Ti-terminated TiN(111)", "series": ["Solutes and the host's own atoms diffusing along the coincidence interface of Ir(111) with Ti-terminated TiN(111), in which the moving element changes", "Diffusion of Ru along interfaces of Ir (fcc), in which the liner or cap changes"], "method": "Plane-wave PAW r²SCAN, at a cutoff of 570 eV, with no spin–orbit coupling, zero-point energy, tunnelling or entropy. The periodic cell has 187 sites and one defect, 10.9 Å from its images. Its size is fixed, as are the atoms at its second interface, 13.4 Å away through the Ir and 9.4 Å on the other side. The perfect crystal's cell has 108 sites, and meshes that are about as dense. A learned potential proposed the defect's forms and the hops between them, some of several atoms at once, from 4.5 Å into the Ir, where heights are negative, to 1.0 Å beyond the interface. The guest wasn't tried on the sites of the TiN or inside that, where it may lie lower. An optimiser of ours then relaxed on r²SCAN's forces the forms that might be lowest, and the forms and saddles of the lowest routes, aiming at 0.03 eV/Å, on 4 k-points and with a Gaussian smearing of 0.25 eV. Those runs had no spin. It passed by those of the host's hops that the potential, corrected by the case's DFT results, put about 0.3 eV or more under their route's top. Hops in which atoms pass from site to site in a ring round the cell were left out. Each relaxed hop was traced from end to end, in steps that move no atom by more than about 1 Å, so a short one may have no points but its ends and its top. No frequencies were calculated. Each energy is a single point on 25 k-points, with a search for lower electronic states, extrapolated from a smearing of 0.15 eV. There the program solves a few k-points and interpolates to the rest, and the search's trials take a coarser mesh. The other methods are such single points on r²SCAN's deciding structures, on 25 k-points, scaled to their own volume of Ir: PBEsol (480 eV, lengths × 0.9959) and RPBE (480 eV, lengths × 1.011). Lengths, charges and moments are r²SCAN's. A route is a chain of hops that carries Ru on without end, at least partly along the named direction, and its migration barrier is its highest point over that defect's lowest form. A guest and its vacancy or extra atom travel together, within about half the cell's width, so routes on which they part are left out. Each activation energy counts from the lowest state in its own cell, so where the interface binds the mover it can have a higher one than the crystal and still carry more. An activation energy adds the cost of forming that defect from the lowest state of Ru in the same cell, with the host's atoms taken from or given to the perfect crystal.", "known_errors": "In random cases without a gap, a second search, twice as hard and on another potential, changed the easiest direction's value by 0.03 eV on average (2% of the mean value), and by over 0.1 eV in 4 of 32, and the other direction's by 0.02 eV on average (1% of the mean value), and by over 0.1 eV in 3 of 32. In tests, mostly of metals' grain boundaries, a new search in a cell of about twice the area changed the easiest direction's value by 0.15 eV on average (8% of the mean value), and by over 0.1 eV in 7 of 12, and the other direction's by 0.13 eV on average (6% of the mean value), and by over 0.1 eV in 3 of 11. One ordered boundary or interface at 0 K isn't a real one, which is more disordered and has many routes.", "lab_check": "This sort missed its lab check, of activation energies along wires' interfaces. Differences between liners or caps were off by 0.39 eV, or 128% of their measured size. Real liners and caps are often amorphous, and ours are crystals.", "clean_interface": {"method": "r²SCAN", "surface_cells_of_wire_and_partner": [16, 13], "angle_between_their_shortest_lattice_vectors_deg": 13.9, "wire_strain_percent": 0, "partner_principal_strains_percent": [0.8, 0.8], "wire_thickness_A": 13.4, "partner_thickness_A": 9.4, "wire_atoms_in_a_full_layer": 16, "wire_atoms_added_at_the_interface": 0, "wires_outer_layers": [{"atoms": 16, "spacing_from_the_partners_first_layer_A": 2.2}], "pairs_across_the_interface": {"Ir-N": {"shortest_A": 3.36}, "Ir-Ti": {"shortest_A": 2.41, "within_3.61_A": {"pairs_per_nm2": 46.9, "mean_A": 2.88}}}, "work_of_separation_J_m2": 5.85, "work_of_parting_one_layer_within_the_wire_J_m2": 3.65, "found_by": "learned potentials' searches over translations and the number of the wire's atoms, with the lowest forms relaxed in r²SCAN. The orientation and termination were chosen, and the interface was kept sharp."}, "doubts": ["Some of these results are doubtful; see the notes after them."], "in_the_perfect_crystal": [{"defect": "Ru on a site", "searched": {"PET-MAD": {"starts": 5, "forms": 1}, "r²SCAN": {"forms": 1}}, "forms": [{"form": "A", "Ru": {"neighbours_A": {"Ir": [2.71, 2.71, 2.71, 2.71, 2.71, 2.71, 2.71, 2.71, 2.71, 2.71, 2.71, 2.71]}, "next_atom_beyond_those_A": 3.84, "Voronoi_volume_A3": 14.0, "from_the_nearest_Ir_site_A": 0.0, "Bader_charge_e": 0.38}, "over_the_lowest_form_eV": {"r²SCAN": 0.0}}], "lowest_form_over_the_lowest_state_of_Ru_here_eV": {"r²SCAN": 0.0, "PBEsol": 0.0, "RPBE": 0.0}}, {"defect": "Ru in place of Ir, with one Ir vacancy", "searched": {"PET-MAD": {"starts": 20, "forms": 5, "paths": 9}, "r²SCAN": {"forms": 5, "paths": 2}}, "forms": [{"form": "A", "Ru": {"neighbours_A": {"Ir": [2.7, 2.7, 2.7, 2.7, 2.71, 2.71, 2.72, 2.72, 2.72, 2.72, 2.73, 2.73]}, "next_atom_beyond_those_A": 3.83, "Voronoi_volume_A3": 14.1, "from_the_nearest_Ir_site_A": 0.02, "Bader_charge_e": 0.4}, "emptiest_Ir_site_before_it_was_emptied": {"neighbours_A": {"Ir": [2.72, 2.72, 2.72, 2.72, 2.72, 2.72, 2.72, 2.72, 2.72, 2.72, 2.72, 2.72]}, "next_atom_beyond_those_A": 3.84, "Voronoi_volume_A3": 14.2}, "nearest_atom_to_that_site_now_A": 2.68, "Ru_to_that_A": 5.42, "over_the_lowest_form_eV": {"r²SCAN": 0.0}}, {"form": "B", "Ru": {"neighbours_A": {"Ir": [2.71, 2.71, 2.71, 2.71, 2.71, 2.71, 2.71, 2.71, 2.71, 2.71, 2.73, 2.73]}, "next_atom_beyond_those_A": 3.84, "Voronoi_volume_A3": 14.1, "from_the_nearest_Ir_site_A": 0.0, "Bader_charge_e": 0.38}, "emptiest_Ir_site_before_it_was_emptied": {"neighbours_A": {"Ir": [2.72, 2.72, 2.72, 2.72, 2.72, 2.72, 2.72, 2.72, 2.72, 2.72, 2.72, 2.72]}, "next_atom_beyond_those_A": 3.84, "Voronoi_volume_A3": 14.2}, "nearest_atom_to_that_site_now_A": 2.68, "Ru_to_that_A": 6.08, "over_the_lowest_form_eV": {"r²SCAN": 0.03}}, {"form": "C", "Ru": {"neighbours_A": {"Ir": [2.67, 2.68, 2.68, 2.68, 2.69, 2.69, 2.7, 2.72, 2.72, 2.72, 2.72]}, "next_atom_beyond_those_A": 3.8, "Voronoi_volume_A3": 14.9, "from_the_nearest_Ir_site_A": 0.02, "Bader_charge_e": 0.39}, "emptiest_Ir_site_before_it_was_emptied": {"neighbours_A": {"Ir": [2.72, 2.72, 2.72, 2.72, 2.72, 2.72, 2.72, 2.72, 2.72, 2.72, 2.72, 2.72]}, "next_atom_beyond_those_A": 3.84, "Voronoi_volume_A3": 14.2}, "nearest_atom_to_that_site_now_A": 2.67, "Ru_to_that_A": 2.7, "over_the_lowest_form_eV": {"r²SCAN": 0.14}}], "lowest_form_over_the_lowest_state_of_Ru_here_eV": {"r²SCAN": 1.66, "PBEsol": 1.9, "RPBE": 1.57}, "main_hops": [{"hop": 1, "between_forms": ["C", "C"], "atoms_that_move_A": [["Ru", 2.68]], "Ru_at_the_top": {"neighbours_A": {"Ir": [2.47, 2.47, 2.47, 2.47, 2.92, 2.92, 2.93, 2.93]}, "next_atom_beyond_those_A": 3.58, "Voronoi_volume_A3": 17.6, "Bader_charge_e": 0.53, "moment_muB": 1.6}, "top_over_its_two_ends_eV": {"r²SCAN": [2.61, 2.61]}, "top_over_the_lowest_form_eV": {"r²SCAN": 2.76}}], "lowest_route_in_any_direction": {"hops_in_a_repeat": 4, "repeat_A": 2.72, "highest_hop": 1, "migration_barrier_eV": {"r²SCAN": 2.76, "PBEsol": 3.0, "RPBE": 2.68}}}, {"defect": "Ru as an interstitial, or on a site beside an interstitial Ir atom", "not_calculated": "The learned potential put this defect's forms, and any routes that it found, over 1 eV above another's."}], "at_the_interface": [{"defect": "Ru on a site", "searched": {"PET-MAD": {"starts": 28, "forms": 12}, "r²SCAN": {"forms": 7}}, "forms": [{"form": "A", "Ru": {"height_A": -3.42, "neighbours_A": {"Ir": [2.67, 2.67, 2.67, 2.68, 2.68, 2.68, 2.71, 2.71, 2.71, 2.73, 2.73, 2.73]}, "next_atom_beyond_those_A": 3.81, "Voronoi_volume_A3": 13.9, "from_the_nearest_Ir_site_A": 0.01, "Bader_charge_e": 0.37}, "over_the_lowest_form_eV": {"r²SCAN": 0.0}}, {"form": "B", "Ru": {"height_A": -3.38, "neighbours_A": {"Ir": [2.67, 2.68, 2.69, 2.7, 2.7, 2.71, 2.71, 2.71, 2.74, 2.74, 2.74, 2.75]}, "next_atom_beyond_those_A": 3.77, "Voronoi_volume_A3": 14.1, "from_the_nearest_Ir_site_A": 0.01, "Bader_charge_e": 0.37}, "over_the_lowest_form_eV": {"r²SCAN": 0.02}}, {"form": "C", "Ru": {"height_A": -3.35, "neighbours_A": {"Ir": [2.68, 2.69, 2.7, 2.71, 2.71, 2.71, 2.72, 2.74, 2.74, 2.75, 2.78, 2.78]}, "next_atom_beyond_those_A": 3.82, "Voronoi_volume_A3": 14.3, "from_the_nearest_Ir_site_A": 0.01, "Bader_charge_e": 0.37}, "over_the_lowest_form_eV": {"r²SCAN": 0.05}}], "lowest_form_over_the_lowest_state_of_Ru_here_eV": {"r²SCAN": 0.0, "PBEsol": 0.0, "RPBE": 0.0}}, {"defect": "Ru in place of Ir, with one Ir vacancy", "searched": {"PET-MAD": {"starts": 292, "forms": 276, "paths": 347}, "r²SCAN": {"forms": 25, "paths": 13, "further_tops_looked_at": 6}}, "forms": [{"form": "A", "Ru": {"height_A": -3.35, "neighbours_A": {"Ir": [2.68, 2.68, 2.69, 2.69, 2.7, 2.7, 2.71, 2.72, 2.74, 2.75, 2.78, 2.8]}, "next_atom_beyond_those_A": 3.81, "Voronoi_volume_A3": 14.2, "from_the_nearest_Ir_site_A": 0.0, "Bader_charge_e": 0.4}, "emptiest_Ir_site_before_it_was_emptied": {"height_A": -3.42, "neighbours_A": {"Ir": [2.68, 2.68, 2.68, 2.69, 2.69, 2.69, 2.72, 2.72, 2.72, 2.74, 2.74, 2.74]}, "next_atom_beyond_those_A": 3.82, "Voronoi_volume_A3": 14.0}, "nearest_atom_to_that_site_now_A": 2.55, "Ru_to_that_A": 5.43, "over_the_lowest_form_eV": {"r²SCAN": 0.0}}, {"form": "B", "Ru": {"height_A": -3.34, "neighbours_A": {"Ir": [2.68, 2.68, 2.7, 2.7, 2.71, 2.71, 2.71, 2.71, 2.71, 2.72, 2.74, 2.78]}, "next_atom_beyond_those_A": 3.83, "Voronoi_volume_A3": 14.1, "from_the_nearest_Ir_site_A": 0.06, "Bader_charge_e": 0.37}, "emptiest_Ir_site_before_it_was_emptied": {"height_A": -1.22, "neighbours_A": {"Ti": [2.41], "Ir": [2.67, 2.67, 2.67, 2.69, 2.69, 2.7, 2.72, 2.73, 2.74]}, "next_atom_beyond_those_A": 3.47, "Voronoi_volume_A3": 14.5}, "nearest_atom_to_that_site_now_A": 2.15, "Ru_to_that_A": 3.82, "over_the_lowest_form_eV": {"r²SCAN": 0.13}}, {"form": "C", "Ru": {"height_A": -3.33, "neighbours_A": {"Ir": [2.68, 2.7, 2.7, 2.7, 2.71, 2.71, 2.71, 2.72, 2.74, 2.75, 2.75, 2.79]}, "next_atom_beyond_those_A": 3.77, "Voronoi_volume_A3": 14.2, "from_the_nearest_Ir_site_A": 0.06, "Bader_charge_e": 0.36}, "emptiest_Ir_site_before_it_was_emptied": {"height_A": -1.22, "neighbours_A": {"Ti": [2.41], "Ir": [2.67, 2.67, 2.67, 2.69, 2.69, 2.7, 2.72, 2.73, 2.74]}, "next_atom_beyond_those_A": 3.47, "Voronoi_volume_A3": 14.5}, "nearest_atom_to_that_site_now_A": 2.15, "Ru_to_that_A": 4.76, "over_the_lowest_form_eV": {"r²SCAN": 0.14}}, {"form": "D", "Ru": {"height_A": -3.37, "neighbours_A": {"Ir": [2.66, 2.67, 2.68, 2.68, 2.68, 2.7, 2.71, 2.73, 2.75, 2.77, 2.79]}, "next_atom_beyond_those_A": 3.78, "Voronoi_volume_A3": 15.2, "from_the_nearest_Ir_site_A": 0.01, "Bader_charge_e": 0.37}, "emptiest_Ir_site_before_it_was_emptied": {"height_A": -3.36, "neighbours_A": {"Ir": [2.69, 2.7, 2.7, 2.7, 2.7, 2.72, 2.72, 2.73, 2.74, 2.75, 2.79, 2.8]}, "next_atom_beyond_those_A": 3.83, "Voronoi_volume_A3": 14.3}, "nearest_atom_to_that_site_now_A": 2.64, "Ru_to_that_A": 2.7, "over_the_lowest_form_eV": {"r²SCAN": 0.46}}, {"form": "E", "Ru": {"height_A": -3.37, "neighbours_A": {"Ir": [2.66, 2.67, 2.67, 2.68, 2.69, 2.7, 2.7, 2.72, 2.73, 2.79, 2.8]}, "next_atom_beyond_those_A": 3.8, "Voronoi_volume_A3": 15.2, "from_the_nearest_Ir_site_A": 0.02, "Bader_charge_e": 0.37}, "emptiest_Ir_site_before_it_was_emptied": {"height_A": -3.36, "neighbours_A": {"Ir": [2.69, 2.7, 2.7, 2.7, 2.7, 2.72, 2.72, 2.73, 2.74, 2.75, 2.79, 2.8]}, "next_atom_beyond_those_A": 3.83, "Voronoi_volume_A3": 14.3}, "nearest_atom_to_that_site_now_A": 2.63, "Ru_to_that_A": 2.69, "over_the_lowest_form_eV": {"r²SCAN": 0.47}}], "lowest_form_over_the_lowest_state_of_Ru_here_eV": {"r²SCAN": 1.17, "PBEsol": 1.47, "RPBE": 1.13}, "main_hops": [{"hop": 1, "between_forms": ["D", "E"], "atoms_that_move_A": [["Ru", 2.7]], "Ru_at_the_top": {"height_A": -3.24, "neighbours_A": {"Ir": [2.47, 2.5, 2.51, 2.54, 2.82, 2.88, 3.01, 3.04]}, "next_atom_beyond_those_A": 3.44, "Voronoi_volume_A3": 17.9, "Bader_charge_e": 0.5, "moment_muB": 1.66}, "top_over_its_two_ends_eV": {"r²SCAN": [2.38, 2.36]}, "top_over_the_lowest_form_eV": {"r²SCAN": 2.83}}, {"hop": 2, "between_forms": ["one that isn't listed", "E"], "atoms_that_move_A": [["Ir", 2.78]], "Ir_at_the_top": {"height_A": -2.35, "neighbours_A": {"Ir": [2.49, 2.51, 2.53, 2.56]}, "next_atom_beyond_those_A": 2.83, "Voronoi_volume_A3": 17.5, "Bader_charge_e": -0.06}, "top_over_the_lowest_form_eV": {"r²SCAN": 2.87}}, {"hop": 3, "between_forms": ["D", "E"], "atoms_that_move_A": [["Ir", 2.66]], "Ir_at_the_top": {"height_A": -3.28, "neighbours_A": {"Ru": [2.45], "Ir": [2.52, 2.54, 2.56, 2.84, 2.92, 2.93, 2.95]}, "next_atom_beyond_those_A": 3.46, "Voronoi_volume_A3": 17.9, "Bader_charge_e": 0.01}, "top_over_its_two_ends_eV": {"r²SCAN": [2.42, 2.41]}, "top_over_the_lowest_form_eV": {"r²SCAN": 2.87}}, {"hop": 4, "between_forms": ["one that isn't listed", "one that isn't listed"], "atoms_that_move_A": [["Ir", 2.56]], "Ir_at_the_top": {"height_A": -2.25, "neighbours_A": {"Ru": [2.5], "Ir": [2.53, 2.55, 2.55, 2.82, 2.85, 2.97, 3.07]}, "next_atom_beyond_those_A": 3.46, "Voronoi_volume_A3": 18.1, "Bader_charge_e": -0.05}, "top_over_the_lowest_form_eV": {"r²SCAN": 2.89}}], "lowest_route_along_[-101]": {"hops_in_a_repeat": 24, "repeat_A": {"[-101]": 10.88, "[1-21]": 0.0}, "highest_hop": 4, "migration_barrier_eV": {"r²SCAN": 2.89, "PBEsol": 2.93, "RPBE": 2.67}}, "lowest_route_along_[1-21]": {"hops_in_a_repeat": 24, "repeat_A": {"[-101]": 5.44, "[1-21]": 9.42}, "highest_hop": 4, "migration_barrier_eV": {"r²SCAN": 2.89, "PBEsol": 2.93, "RPBE": 2.67}}}, {"defect": "Ru as an interstitial, or on a site beside an interstitial Ir atom", "not_calculated": "The learned potential put this defect's forms, and any routes that it found, over 1 eV above another's."}], "result": {"in the perfect crystal": {"carried_in_r²SCAN_by": "Ru in place of Ir, with one Ir vacancy", "activation_energy_eV": {"r²SCAN": 4.42, "PBEsol": 4.9, "RPBE": 4.26}}, "along [-101]": {"carried_in_r²SCAN_by": "Ru in place of Ir, with one Ir vacancy", "activation_energy_eV": {"r²SCAN": 4.07, "PBEsol": 4.4, "RPBE": 3.79}}, "along [1-21]": {"carried_in_r²SCAN_by": "Ru in place of Ir, with one Ir vacancy", "activation_energy_eV": {"r²SCAN": 4.07, "PBEsol": 4.4, "RPBE": 3.79}}, "segregation_energy_eV_negative_if_bound": {"r²SCAN": 0.04, "PBEsol": 0.03, "RPBE": 0.03}, "easiest_top_over_the_lowest_state_in_the_perfect_crystal_eV": {"r²SCAN": 4.11, "PBEsol": 4.43, "RPBE": 3.83}, "easiest_direction_less_the_perfect_crystal_eV": {"r²SCAN": -0.35, "PBEsol": -0.5, "RPBE": -0.46}, "agreement": "The methods agree on the sign. In r²SCAN, PBEsol and RPBE the activation energy is lower along the interface. They span 0.15 eV, or 30% of the largest.", "with_the_segregation_energy_counted": {"about": "That difference plus the segregation energy is the change in the activation energy of the flux of Ru, while it's dilute and in equilibrium with the perfect crystal. A strongly bound one soon fills its sites, and then gains less.", "easiest_direction_less_the_perfect_crystal_eV": {"r²SCAN": -0.31, "PBEsol": -0.47, "RPBE": -0.43}, "agreement": "The methods agree on the sign. In r²SCAN, PBEsol and RPBE that flux has a lower activation energy along the interface. They span 0.16 eV, or 34% of the largest."}, "log10_rates": {"about": "The common logarithm of (kT/h) exp(−E/kT), per second, with that activation energy as E. The prefactor is assumed, and entropies and correlation are left out, so it may be off by a few powers of ten.", "at_100_C": {"easiest direction": {"r²SCAN": -42.1, "PBEsol": -46.5, "RPBE": -38.3, "spread": 8.2}, "perfect crystal": {"r²SCAN": -46.8, "PBEsol": -53.3, "RPBE": -44.6, "spread": 8.7}}, "at_400_C": {"easiest direction": {"r²SCAN": -17.3, "PBEsol": -19.8, "RPBE": -15.2, "spread": 4.6}, "perfect crystal": {"r²SCAN": -19.9, "PBEsol": -23.5, "RPBE": -18.7, "spread": 4.8}}}}, "structures": {"of": "Ru in place of Ir, with one Ir vacancy, at the interface, relaxed in r²SCAN", "cell_A": [[10.8748, 0.0, 0.0], [-5.4374, 9.4178, 0.0], [5.4374, -3.1393, 22.7769]], "interface_at_z_A": 11.39, "symbols": "N N N N N N N N N N N N N Ti Ti Ti Ti Ti Ti Ti Ti Ti Ti Ti Ti Ti Ir Ir Ir Ir Ir Ir Ir Ir Ir Ir Ir Ir Ir Ir Ir Ir Ti Ti Ti Ti Ti Ti Ti Ti Ti Ti Ti Ti Ti N N N N N N N N N N N N N Ti Ti Ti Ti Ti Ti Ti Ti Ti Ti Ti Ti Ti N N N N N N N N N N N N N Ti Ti Ti Ti Ti Ti Ti Ti Ti Ti Ti Ti Ti Ir Ir Ir Ir Ir Ir Ir Ir Ir Ir Ir Ir Ir Ir Ir Ir Ir Ir Ir Ir Ir Ir Ir Ir Ir Ir Ir Ir Ir Ir Ir Ir Ir Ir Ir Ir Ir Ir Ir Ir Ir Ir Ir Ir Ir Ir Ir Ir Ir Ir Ir Ir Ir Ir Ir Ir Ir Ir Ir Ir Ir Ir Ir Ir Ir Ir Ir Ir Ir Ir Ir Ir Ir Ir Ir Ir Ir Ir Ru", "lowest_form_A": [[10.06, 3.41, 18.51], [12.15, 1.18, 18.54], [2.07, 4.09, 18.52], [14.24, -1.0, 18.51], [4.22, 1.89, 18.58], [4.96, 4.81, 18.58], [-0.0, 6.28, 18.48], [6.3, -0.26, 18.52], [7.12, 2.71, 18.58], [7.94, 5.58, 18.52], [8.32, -2.42, 18.51], [9.21, 0.51, 18.54], [11.26, -1.7, 18.54], [8.82, 2.23, 19.69], [10.87, -0.0, 19.68], [11.68, 2.86, 19.7], [12.95, -2.13, 19.7], [2.96, 0.66, 19.69], [3.66, 3.53, 19.69], [9.62, 5.13, 19.69], [5.07, -1.48, 19.69], [5.98, 1.4, 19.69], [6.66, 4.48, 19.69], [1.62, 5.77, 19.69], [8.0, -0.73, 19.7], [4.53, 6.53, 19.69], [-0.0, 6.28, 21.84], [4.01, -0.76, 21.88], [2.68, 1.65, 21.89], [1.41, 3.98, 21.88], [2.77, 6.32, 21.88], [6.72, -0.77, 21.88], [5.36, 1.6, 22.01], [4.14, 3.97, 22.01], [5.53, 6.27, 21.89], [9.54, -0.8, 21.83], [8.1, 1.49, 21.89], [6.81, 3.85, 22.01], [8.18, 6.21, 21.88], [12.23, -0.75, 21.83], [10.84, 1.55, 21.83], [9.53, 3.86, 21.88], [7.49, 7.19, 12.49], [9.61, 4.92, 12.43], [4.9, -1.38, 12.43], [0.89, 2.88, 12.49], [1.8, 5.85, 12.42], [7.93, -0.67, 12.49], [2.88, 0.73, 12.48], [3.81, 3.64, 12.49], [4.64, 6.55, 12.48], [10.87, -0.01, 12.5], [5.81, 1.48, 12.49], [6.69, 4.29, 12.5], [8.79, 2.12, 12.48], [-1.68, 6.72, 13.57], [0.46, 4.6, 13.57], [1.22, 7.5, 13.56], [2.54, 2.41, 13.67], [3.37, 5.32, 13.66], [9.6, -1.19, 13.64], [4.58, 0.25, 13.66], [5.43, 3.14, 13.71], [6.26, 6.0, 13.68], [12.54, -0.52, 13.64], [7.51, 0.99, 13.68], [8.36, 3.84, 13.66], [10.48, 1.69, 13.64], [7.95, 5.54, 14.83], [10.05, 3.38, 14.84], [-0.0, 6.27, 14.76], [12.14, 1.2, 14.86], [2.09, 4.11, 14.83], [2.92, 7.01, 14.84], [3.34, -0.98, 14.84], [4.18, 1.92, 14.86], [5.01, 4.82, 14.86], [11.28, -1.7, 14.87], [6.26, -0.24, 14.83], [7.11, 2.66, 14.86], [9.2, 0.5, 14.87], [9.63, 5.07, 16.06], [11.72, 2.9, 16.08], [1.66, 5.8, 16.06], [2.93, 0.71, 16.09], [3.76, 3.62, 16.11], [4.58, 6.52, 16.1], [5.02, -1.46, 16.06], [5.86, 1.45, 16.11], [6.69, 4.35, 16.11], [12.96, -2.19, 16.08], [7.94, -0.72, 16.08], [8.79, 2.18, 16.09], [10.87, -0.0, 16.09], [8.36, 3.87, 17.34], [10.47, 1.7, 17.31], [0.42, 4.59, 17.32], [12.55, -0.5, 17.31], [2.51, 2.4, 17.33], [3.33, 5.3, 17.34], [9.2, 6.75, 17.32], [4.61, 0.23, 17.34], [5.44, 3.14, 17.38], [6.26, 6.04, 17.33], [6.68, -1.93, 17.32], [7.54, 0.97, 17.33], [9.6, -1.2, 17.31], [-4.07, 8.65, 1.4], [-0.02, 1.57, 1.4], [-1.41, 3.93, 1.41], [-2.72, 6.32, 1.4], [-1.34, 8.67, 1.41], [2.7, 1.57, 1.37], [1.32, 3.9, 1.4], [-0.0, 6.28, 1.45], [1.39, 8.61, 1.4], [5.46, 1.57, 1.37], [4.06, 3.9, 1.37], [2.74, 6.24, 1.41], [4.09, 8.62, 1.4], [8.16, 1.56, 1.37], [6.78, 3.94, 1.37], [5.44, 6.29, 1.37], [-2.72, 7.87, 3.61], [1.35, 0.8, 3.59], [-0.02, 3.14, 3.61], [-1.37, 5.5, 3.62], [0.0, 7.85, 3.62], [4.08, 0.8, 3.6], [2.71, 3.14, 3.6], [1.35, 5.49, 3.62], [2.73, 7.83, 3.61], [6.79, 0.78, 3.6], [5.44, 3.14, 3.59], [4.08, 5.48, 3.6], [5.44, 7.85, 3.59], [9.51, 0.78, 3.59], [8.14, 3.14, 3.6], [6.8, 5.5, 3.6], [-1.35, 7.06, 5.85], [2.72, 0.01, 5.83], [1.36, 2.34, 5.83], [-0.01, 4.72, 5.85], [1.34, 7.05, 5.85], [5.45, -0.01, 5.82], [4.07, 2.35, 5.84], [2.7, 4.7, 5.82], [4.07, 7.06, 5.82], [8.16, 0.0, 5.82], [6.79, 2.37, 5.82], [5.42, 4.71, 5.82], [6.79, 7.08, 5.82], [10.87, 0.0, 5.82], [9.51, 2.36, 5.82], [8.15, 4.73, 5.82], [-1.4, 3.94, 8.0], [4.1, -0.75, 8.0], [1.35, 3.88, 8.01], [2.73, 6.24, 8.0], [6.83, -0.76, 8.01], [5.44, 1.58, 8.04], [4.06, 3.89, 8.04], [5.42, 6.27, 8.04], [9.52, -0.8, 8.04], [8.15, 1.6, 8.04], [6.77, 3.94, 8.04], [8.12, 6.31, 8.01], [12.25, -0.75, 8.04], [10.86, 1.57, 8.04], [1.24, 5.52, 10.06], [0.04, 7.75, 10.06], [4.14, 0.77, 10.3], [2.67, 3.1, 10.31], [4.02, 5.44, 10.31], [2.72, 7.78, 10.27], [6.85, 0.77, 10.33], [5.43, 3.14, 10.34], [6.77, 5.55, 10.33], [5.46, 7.87, 10.34], [9.51, 0.76, 10.34], [8.13, 3.21, 10.31], [-1.3, 5.59, 10.06], [-2.66, 7.9, 10.28], [1.33, 0.8, 10.33], [-0.08, 3.17, 10.27], [2.74, 1.56, 8.04]], "top_of_the_easiest_route_A": [[10.06, 3.41, 18.51], [12.15, 1.18, 18.54], [2.07, 4.09, 18.52], [14.24, -1.0, 18.51], [4.22, 1.89, 18.58], [4.96, 4.81, 18.58], [-0.0, 6.28, 18.48], [6.3, -0.26, 18.52], [7.12, 2.71, 18.58], [7.94, 5.58, 18.52], [8.32, -2.42, 18.51], [9.21, 0.51, 18.54], [11.26, -1.7, 18.54], [8.82, 2.23, 19.69], [10.87, -0.0, 19.68], [11.68, 2.86, 19.7], [12.95, -2.13, 19.7], [2.96, 0.66, 19.69], [3.66, 3.53, 19.69], [9.62, 5.13, 19.69], [5.07, -1.48, 19.69], [5.98, 1.4, 19.69], [6.66, 4.48, 19.69], [1.62, 5.77, 19.69], [8.0, -0.73, 19.7], [4.53, 6.53, 19.69], [-0.0, 6.28, 21.84], [4.01, -0.76, 21.88], [2.68, 1.65, 21.89], [1.41, 3.98, 21.88], [2.77, 6.32, 21.88], [6.72, -0.77, 21.88], [5.36, 1.6, 22.01], [4.14, 3.97, 22.01], [5.53, 6.27, 21.89], [9.54, -0.8, 21.83], [8.1, 1.49, 21.89], [6.81, 3.85, 22.01], [8.18, 6.21, 21.88], [12.23, -0.75, 21.83], [10.84, 1.55, 21.83], [9.53, 3.86, 21.88], [7.54, 7.16, 12.47], [9.69, 4.93, 12.49], [4.97, -1.49, 12.48], [0.93, 2.87, 12.48], [1.82, 5.84, 12.51], [7.97, -0.68, 12.53], [2.9, 0.72, 12.35], [3.84, 3.64, 12.5], [4.67, 6.54, 12.48], [10.9, -0.01, 12.5], [5.89, 1.5, 12.53], [6.74, 4.29, 12.54], [8.82, 2.12, 12.49], [-1.66, 6.69, 13.62], [0.5, 4.58, 13.62], [1.26, 7.5, 13.61], [2.58, 2.39, 13.65], [3.41, 5.32, 13.69], [9.64, -1.2, 13.65], [4.62, 0.23, 13.55], [5.46, 3.15, 13.73], [6.29, 6.01, 13.68], [12.58, -0.5, 13.6], [7.54, 0.99, 13.71], [8.4, 3.83, 13.68], [10.51, 1.69, 13.64], [7.97, 5.54, 14.84], [10.08, 3.37, 14.86], [0.03, 6.26, 14.82], [12.18, 1.19, 14.84], [2.13, 4.09, 14.85], [2.95, 7.01, 14.86], [3.36, -0.97, 14.82], [4.2, 1.9, 14.84], [5.04, 4.82, 14.87], [11.3, -1.7, 14.86], [6.28, -0.24, 14.84], [7.14, 2.66, 14.88], [9.23, 0.5, 14.88], [9.64, 5.07, 16.08], [11.74, 2.89, 16.08], [1.69, 5.79, 16.08], [2.95, 0.7, 16.08], [3.78, 3.6, 16.11], [4.61, 6.52, 16.1], [5.03, -1.46, 16.07], [5.87, 1.44, 16.11], [6.7, 4.35, 16.12], [12.98, -2.18, 16.08], [7.95, -0.72, 16.09], [8.81, 2.18, 16.11], [10.9, -0.0, 16.09], [8.37, 3.88, 17.34], [10.48, 1.69, 17.32], [0.43, 4.59, 17.33], [12.56, -0.5, 17.31], [2.52, 2.39, 17.32], [3.34, 5.3, 17.34], [9.2, 6.75, 17.32], [4.62, 0.23, 17.33], [5.44, 3.13, 17.38], [6.26, 6.04, 17.34], [6.69, -1.93, 17.32], [7.55, 0.97, 17.33], [9.62, -1.2, 17.32], [-4.1, 8.66, 1.38], [-0.05, 1.57, 1.38], [-1.43, 3.92, 1.4], [-2.74, 6.33, 1.4], [-1.36, 8.67, 1.4], [2.68, 1.58, 1.36], [1.31, 3.9, 1.42], [-0.02, 6.29, 1.45], [1.38, 8.62, 1.4], [5.44, 1.57, 1.37], [4.04, 3.91, 1.37], [2.72, 6.25, 1.41], [4.07, 8.63, 1.38], [8.14, 1.56, 1.36], [6.76, 3.95, 1.36], [5.42, 6.29, 1.37], [-2.76, 7.88, 3.59], [1.31, 0.8, 3.58], [-0.06, 3.14, 3.61], [-1.41, 5.5, 3.6], [-0.03, 7.86, 3.61], [4.04, 0.81, 3.59], [2.68, 3.15, 3.6], [1.33, 5.5, 3.63], [2.7, 7.85, 3.61], [6.76, 0.8, 3.59], [5.4, 3.14, 3.59], [4.06, 5.49, 3.61], [5.41, 7.86, 3.59], [9.47, 0.79, 3.59], [8.1, 3.15, 3.6], [6.76, 5.5, 3.59], [-1.41, 7.08, 5.79], [2.68, 0.02, 5.79], [1.31, 2.36, 5.8], [-0.05, 4.72, 5.81], [1.32, 7.09, 5.82], [5.39, 0.03, 5.81], [4.04, 2.35, 5.82], [2.68, 4.7, 5.83], [4.02, 7.07, 5.83], [8.1, 0.03, 5.82], [6.72, 2.36, 5.85], [5.38, 4.69, 5.84], [6.73, 7.08, 5.81], [10.81, 0.01, 5.81], [9.45, 2.38, 5.81], [8.09, 4.72, 5.81], [-0.07, 6.32, 7.97], [2.59, 1.56, 7.98], [1.28, 3.91, 8.02], [2.66, 6.24, 8.03], [6.72, -0.67, 8.02], [4.84, 1.16, 9.14], [4.06, 3.82, 8.06], [5.37, 6.26, 8.04], [9.44, -0.79, 8.04], [8.09, 1.62, 8.03], [6.73, 3.92, 8.02], [8.07, 6.31, 8.0], [12.18, -0.76, 8.04], [10.77, 1.59, 8.04], [9.43, 3.98, 8.02], [1.24, 5.52, 10.19], [-0.04, 8.0, 10.12], [2.71, 3.06, 10.28], [3.96, 5.46, 10.31], [2.7, 7.8, 10.3], [6.96, 0.8, 10.48], [5.45, 3.26, 10.46], [6.74, 5.61, 10.33], [5.41, 7.9, 10.34], [9.52, 0.79, 10.35], [8.11, 3.26, 10.3], [-1.43, 5.68, 10.2], [-2.72, 8.04, 10.29], [1.27, 0.84, 10.33], [-0.11, 3.19, 10.29], [3.97, -0.83, 7.9]]}, "notes_on_the_results": {"doubts": ["For Ru in place of Ir, with one Ir vacancy, at the interface: the host can rebuild around it into a structure that is 0.96 eV lower in r²SCAN, at the relaxations' settings. That was set aside, so its forms here are only metastable, and a route through rebuilt ones might have a lower top.", "For Ru in place of Ir, with one Ir vacancy, in the perfect crystal: the final single point at its highest point in any direction is magnetic, which lowers it by 0.11 eV in r²SCAN, and it wasn't relaxed in that state."]}, "run_times": ["search for forms and paths on the learned potential PET-MAD, 18 runs (107 to 187 atoms): 2 to 4,686 s each on 8 vCPUs (AMD EPYC, Intel Xeon).", "search for forms and paths on the learned potential PET-MAD, 2 runs (186 to 188 atoms): 5,651 to 15,153 s each on 16 vCPUs (AMD EPYC).", "force constants on the learned potential PET-MAD, from which DFT's optimiser starts, 19 runs (186 to 187 atoms): 60 to 500 s each on 8 vCPUs (AMD EPYC, Intel Xeon).", "r²SCAN relaxations of forms, paths and saddles in the DFT code, 20 runs (186 to 187 atoms): 22 to 269 s each on one H100.", "r²SCAN single point, with a search for lower electronic states, in the DFT code, 16 runs (107 to 187 atoms): 45 to 146 s each on one H100.", "PBEsol stresses of the perfect crystal, for its lattice, in the DFT code (1 atoms): 5 s on 16 vCPUs (AMD EPYC).", "PBEsol single point, with a search for lower electronic states, in the DFT code, 9 runs (107 to 187 atoms): 22 to 72 s each on one H100.", "RPBE stresses of the perfect crystal, for its lattice, in the DFT code (1 atoms): 5 s on 16 vCPUs (AMD EPYC).", "RPBE single point, with a search for lower electronic states, in the DFT code, 9 runs (107 to 187 atoms): 25 to 76 s each on one H100.", "r²SCAN single point, with a search for lower electronic states, in the DFT code, 2 runs (108 to 187 atoms): 49 to 126 s each on one H200.", "PBEsol single point, with a search for lower electronic states, in the DFT code, 2 runs (108 to 187 atoms): 20 to 70 s each on one H200.", "RPBE single point, with a search for lower electronic states, in the DFT code, 2 runs (108 to 187 atoms): 27 to 78 s each on one H200.", "r²SCAN relaxations of forms, paths and saddles in the DFT code, 7 runs (107 to 108 atoms): 342 to 1,075 s each on 8 vCPUs (AMD EPYC 9755, Intel Xeon).", "r²SCAN single point, with a search for lower electronic states, in the DFT code (108 atoms): 365 s on 16 vCPUs (AMD EPYC)."]}